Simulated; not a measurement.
{"formula": "Ca4CmO(BO3)3", "space_group": "Cm", "property": "Bader charges", "method": {"name": "r²SCAN, with Bader's analysis of the density", "program": "our DFT code", "known_error": "In our tests on over 100 crystals, our DFT code's and VASP's mean charges of an element differed by 0.01 e in the median, and by about 0.3 e at most, in perchlorates, where our DFT code's match a calculation with all the electrons."}, "notes": ["Sites are numbered by element in the order of the structure's list, and are given only where an element's atoms differ by 0.05 e or more.", "A Bader charge is not an oxidation state: in a salt it's usually smaller, and in an alloy it also counts how the atoms share the space.", "Our own script averages the atoms' charges, and gives any maximum of the density on a bond between two like atoms of a non-metal or metalloid to those atoms.", "The values leave out spin–orbit coupling.", "The remaining notes are on the crystal's structure and ground state.", "Nearly all the compounds of Cm from which the hull is built are copies of like elements' compounds, so a missing competing phase is likelier than usual.", "The gap in r²SCAN is typically 20 to 30% too narrow, by our tests.", "With spin–orbit coupling a gap in r²SCAN is usually too narrow, so it needn't be nearer the real one than the gap without.", "r²SCAN can choose the wrong magnetic order, or give one to a crystal that really has none."], "values": {"mean_charges_e": {"Ca": 1.62, "Cm": 2.14, "B": 2.4, "O": -1.58}, "charges_of_unlike_sites_e": {"O1": -1.41, "O2": -1.57, "O3": -1.61, "O4": -1.6, "O5": -1.61, "O6": -1.58}, "mean_basin_volumes_Å3": {"Ca": 11.9, "Cm": 17.5, "B": 1.6, "O": 15.8}}, "structure": {"cell": {"a": 8.117, "b": 16.003, "c": 3.58, "beta": 101.26}, "sites": [["Ca", "4b", 0, 0.1135, 0], ["Ca", "4b", 0.1247, 0.3185, 0.333], ["Cm", "2a", 0.3565, 0, 0.6692], ["B", "2a", 0.7378, 0, 0.3753], ["B", "4b", 0.3096, 0.1952, 0.7557], ["O", "2a", 0.1797, 0, 0.0889], ["O", "2a", 0.5645, 0, 0.2781], ["O", "4b", 0.1543, 0.1713, 0.5568], ["O", "4b", 0.323, 0.4252, 0.4234], ["O", "4b", 0.325, 0.2698, 0.9483], ["O", "4b", 0.449, 0.1448, 0.7569]], "relaxed_in": "r²SCAN", "starting_structure": "a guess, made by putting other elements into another crystal's structure, with its cell estimated from like compounds, by learned potentials and a fit to DFT's volumes"}, "ground_state": {"method": "r²SCAN", "program": "our DFT code", "energy_above_hull_meV_per_atom": 0, "magnetic_order": "antiferromagnetic"}, "run_times": {"this_property": ["Our DFT code, r²SCAN single point with Bader charges (36 atoms, 96 k-points, spin-polarised): 2.2 min on 16 vCPUs (Intel Xeon)."]}}